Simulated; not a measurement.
{"series": "Local modes of Hf_Zr–H_i in monoclinic ZrO₂, by charge", "what_changes": "the charge", "about": "These values are gathered from the members' own records, and the series may have further members that aren't given here. A pair of members is compared in the methods that have both. The methods disagree on it if two put it in opposite orders, each by more than any stated margin, and it's otherwise too close to tell if one is within that margin. Signs are counted likewise. A percentage is null where the mean size is within the margin. Agreement between methods doesn't show that they're right.", "quantities": [{"quantity": "the harmonic wavenumber of the highest local vibrational mode of the defect's light atoms and their neighbours, in cm⁻¹", "methods_and_checks": ["Plane-wave PAW DFT in VASP, by finite displacements, in cells of 64 to 224 sites. Each method relaxes the defect itself, on one fixed lattice. A mode counts as local only outside the host's phonon bands, so a defect with none may still vibrate faster than one whose mode lies in a gap between them. Another method's value is for the mode that is highest in r²SCAN, though it may not be that method's own highest. It's r²SCAN's value times their ratio, which may be from a smaller cell or fewer k-points. A small v is a vacancy. For modes of H, r²SCAN passed a check against 43 measured lines, mostly stretches, in Si, Ge, III–V and II–VI compounds and oxides. Taking the anharmonic fundamental where one is given, it was 3.3% off on average and 12% at worst, and its changes between defects in one host were 15% off, with the right sign in all 61 that were over 3%. Ten of those stretches have only a harmonic value, which was 5% too high on average. With the same anharmonic shifts, HSE06 was about 4% off (mostly too high), PBEsol 6% (mostly too low) and RPBE 3%."], "members": [{"member": "-1", "note": "In r²SCAN it lies 79% above the host's phonon bands. The light atom with the largest share is H (98%), which is nearest to Zr at 2.01 Å and Zr at 2.01 Å.", "r²SCAN": 1443.0, "HSE06": 1430.0, "RPBE": 1427.0}, {"member": "+1", "note": "In r²SCAN it lies 335% above the host's phonon bands. The light atom with the largest share is H (94%), which is nearest to O at 0.98 Å and Hf at 2.37 Å.", "r²SCAN": 3511.0, "HSE06": 3573.0, "PBEsol": 3285.0, "RPBE": 3444.0}], "agreement": {"margin": 10.0, "all methods": {"on_each_member's_sign": {"agree": 2, "disagree": 0}, "on_each_pair's_order": {"agree": 1, "disagree": 0}}, "HSE06 against r²SCAN": {"on_each_member's_sign": {"agree": 2, "disagree": 0}, "on_each_pair's_order": {"agree": 1, "disagree": 0}, "mean_difference": 24.5, "mean_absolute_difference_as_percent_of_the_mean_size": 1.5, "mean_absolute_difference_in_changes_between_members_as_percent_of_their_mean_size": 3.6}, "RPBE against r²SCAN": {"on_each_member's_sign": {"agree": 2, "disagree": 0}, "on_each_pair's_order": {"agree": 1, "disagree": 0}, "mean_difference": -41.5, "mean_absolute_difference_as_percent_of_the_mean_size": 1.7, "mean_absolute_difference_in_changes_between_members_as_percent_of_their_mean_size": 2.5}}}]}